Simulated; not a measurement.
{"material": "P6₃/mmc V₂AlC(10-10) on P3m1 CuScS₂(11-20)", "family": "metals on semiconductors and insulators", "design": {"substrate": "CuScS2", "film": "V2AlC", "fit": 1}, "method": "One abrupt interface between two stoichiometric slabs in vacuum, at 0 K, with the film strained to the substrate. Indices are on the axes of each space group's standard setting. Each crystal was relaxed beforehand in r²SCAN+rVV10 in VASP. The learned potential PET-MAD ranked its faces and endings, and with D3 chose the arrangement, and but for magnetic metals and some other magnets set the film's thinning and inner displacements and each slab's far face, which DFT holds as they are. r²SCAN+rVV10 in our DFT code (PAW, 480 eV, dipole correction) relaxed up to 6 Å on each side of the interface, and the same atoms of each slab alone, for up to three pairs of endings. The values are those of the pair with the highest work of separation less the cost of its two cuts, which is the potential's less what the bare slabs gain in DFT. Band edges are those of the unstrained bulk crystals in HSE06, plus any spin–orbit shift from r²SCAN in VASP, lined up by the atoms' potentials in each slab's middle, and followed to the interface along any field there.", "check_against_measurements": {"summary": "The barriers were compared with published measurements on 249 pairs, whatever face was measured and with a pair's two barriers related by its measured gap, and were 0.45 eV off for electrons and 0.53 for holes (root mean square), with the largest misses on wide gaps. Their differences between two substrates under one metal beat predicting none, though for electrons only narrowly without the gaps of over 5 eV, but those between two metals on one substrate didn't: they were 0.44 eV off against 0.38, though 70% of those measured at 0.2 eV or more had the right sign. The works were compared with those of 62 pairs, mostly from liquid drops on ceramics or glass and then raised by 28% (the median by which the solid metals' calculated surface energies exceed their liquids' measured surface tensions), and were 0.76 J/m² too high on average, most of all on nitrides, SiC and diamond, and their differences were worse than predicting none (1.04 against 0.54 J/m²). The dipole is unchecked. Where two metals' barriers were calculated to differ by 0.65 eV or more, the measured difference was typically a third of that, so a ranking of metals is the calculation's, and may not hold in real contacts. The 25 electron barriers that were calculated at 0.6 eV or less, with 1.5 eV or more for holes, were 0.5 eV too low on average. About a fifth of the library was added after this comparison: most of its magnets, ordered alloys and semimetals, every crystal of over 24 atoms, and those with Pr, Nd or a noble gas. Eleven electron barriers with those metals, seven of them Cr's, were then 0.77 eV off, or 0.43 without Cr on BN, which was 2.2 eV too low. Three more were stopped unfinished.", "properties": {"electron barrier": {"bar": "missed, with an error in a change of substrate of 0.63 eV, against a bar of 0.40 and 1.31 for predicting no change", "least_change_taken_as_resolved": "0.65 eV"}, "hole barrier": {"bar": "missed, with an error in a change of substrate of 0.80 eV, against a bar of 0.40 and 1.71 for predicting no change", "least_change_taken_as_resolved": "0.8 eV"}}, "failed": {"a barrier's change between two metals on one substrate": "an error of 0.44 eV, against a bar of 0.40 and 0.38 for predicting no change", "work of separation": "an error in a change of 1.04 J/m², against a bar of 0.45 and 0.54 for predicting no change"}}, "known_limit": "Against measurements of liquid metals on crystals with a gap, this method's works of separation did worse than predicting no change. They are those of ideal, clean faces, and can be many times the measured ones, above all on diamond, SiC and nitrides.", "warnings": ["Nothing tests how far the two crystals would react in time, or whether this interface could be grown. Other faces, endings or oxygen contents can give very different values."], "caution": "Some of these results are doubtful; see the notes after them.", "substrate": {"formula": "CuScS2", "space_group": "P3m1", "lattice_lengths_A": [3.725, 3.725, 5.982], "face": "(11-20)", "cells_in_the_ending": 1, "outer_planes_before_relaxing": "CuScS₂, CuScS₂ at 1.9 Å", "on_the_relaxed_bare_face": "each element's outermost atom lies at a depth of 0.0 Å for S, 0.4 Å for Sc and 0.6 Å for Cu", "hse06_gap_eV": 1.85, "r2scan_rvv10_gap_without_spin_orbit_coupling_eV": 1.05, "spin_orbit_coupling_included": true, "bare_ionisation_energy_eV": 5.45, "bare_electron_affinity_eV": 3.6}, "film": {"formula": "V2AlC", "space_group": "P6_3/mmc", "lattice_lengths_A": [2.88, 2.88, 13.097], "face": "(10-10)", "cells_in_the_ending": 1, "outer_planes_before_relaxing": "Al, V₂ at 0.8 Å, C₂ at 1.7 Å, V₂Al at 2.5 Å", "on_the_relaxed_bare_face": "each element's outermost atom lies at a depth of 0.0 Å for Al, 0.9 Å for V and 1.3 Å for C", "note": "The lattice lengths are the unstrained crystal's, and the bare levels the strained film's.", "bare_work_function_eV": 4.39}, "fit": "2 cells of V₂AlC(10-10) on 2 of CuScS₂(11-20), with [1-210] along [0001], in 77.2 Å² and 176 atoms; the film is strained by +3.9% and −1.5% in the plane and +0.2% along its normal", "values": {"electron_barrier_eV": 0.57, "hole_barrier_eV": 1.28, "work_of_separation_J_per_m2": 1.19, "shortest_distance_across_A": 2.3, "interface_dipole_eV": 0.22}, "standard_errors": {}, "definitions": {"electron_barrier_eV": "The substrate's conduction edge less the Fermi level.", "hole_barrier_eV": "The Fermi level less the substrate's valence edge.", "work_of_separation_J_per_m2": "The energy to part the interface into two relaxed slabs, with the film still strained.", "shortest_distance_across_A": "The shortest distance between an atom of the substrate and one of the film.", "interface_dipole_eV": "How far joining raises the film's levels against the substrate's, from where a common vacuum level puts them."}, "search": ["the learned potential PET-MAD, with D3's dispersion, relaxed 32 placings, and has a work of separation of 1.31 J/m² for this one", "CuScS₂ ends, before relaxing and in one cell of its face, in CuScS₂, CuScS₂ at 1.9 Å", "V₂AlC ends, before relaxing and in one cell of its face, in Al, V₂ at 0.8 Å, C₂ at 1.7 Å, V₂Al at 2.5 Å"], "other_endings": [], "bonding": "shortest distance across 2.30 Å (Al–S, the film's atom first); contacts within 1.17 times their covalent radii and 0.7 Å of both atoms' shortest: Al–S 2.6 per nm² at 2.30–2.33 Å, C–Sc 2.6 per nm² at 2.30–2.48 Å, V–S 5.2 per nm² at 2.42–2.59 Å, V–Cu 2.6 per nm² at 2.46–2.65 Å, Al–Cu 1.3 per nm² at 2.48 Å, V–Sc 2.6 per nm² at 2.74–2.99 Å", "structure": {"cell_A": [[5.982, 0.0, 0.0], [0.0, 12.903, 0.0], [0.0, 0.0, 48.0]], "symbols": "Cu Sc S S Cu Sc S S Cu Sc S S Cu Sc S S Cu Sc S S Cu Sc S S Cu Sc S S Cu Sc S S Cu Sc S S Cu Sc S S Cu Sc S S Cu Sc S S Cu Sc S S Cu Sc S S Cu Sc S S Cu Sc S S Cu Sc S S Cu Sc S S Cu Sc S S Cu Sc S S Cu Sc S S Cu Sc S S Cu Sc S S Cu Sc S S Al V V C C V V Al V V Al C C V V Al V V Al C C V V Al V V Al C C V V Al V V Al C C V V Al Al V V C C V V Al V V Al C C V V Al V V Al C C V V Al V V Al C C V V Al V V Al C C V V Al", "substrate_atoms": 96, "positions_from_the_learned_potential_A": [[0.23, 3.69, 7.37], [3.54, 1.04, 7.16], [2.24, 3.06, 6.71], [4.95, 5.47, 6.78], [5.87, 12.84, 8.66], [3.5, 4.26, 8.54], [2.14, 12.85, 8.8], [5.12, 2.17, 8.71], [5.95, 3.25, 10.6], [3.54, 1.07, 10.64], [2.21, 3.23, 10.56], [5.05, 5.38, 10.59], [5.91, 0.0, 12.44], [3.53, 4.3, 12.44], [2.18, 0.0, 12.44], [5.08, 2.15, 12.44], [5.91, 3.23, 14.3], [3.53, 1.08, 14.3], [2.18, 3.23, 14.3], [5.08, 5.38, 14.3], [5.91, 0.0, 16.16], [3.53, 4.3, 16.16], [2.18, 0.0, 16.16], [5.08, 2.15, 16.16], [5.91, 3.23, 18.02], [3.53, 1.08, 18.02], [2.18, 3.23, 18.02], [5.08, 5.38, 18.02], [5.91, 0.0, 19.89], [3.53, 4.3, 19.89], [2.18, 0.0, 19.89], [5.08, 2.15, 19.89], [5.91, 3.23, 21.75], [3.53, 1.08, 21.75], [2.18, 3.23, 21.75], [5.08, 5.38, 21.75], [0.05, 0.09, 23.51], [3.53, 4.3, 23.6], [2.27, 0.06, 23.71], [5.11, 2.19, 23.64], [0.06, 3.37, 25.36], [3.75, 1.02, 25.5], [2.28, 3.18, 25.56], [5.0, 5.39, 25.63], [5.81, 11.49, 27.33], [3.2, 4.52, 27.44], [2.6, 11.94, 27.46], [5.37, 2.37, 27.37], [0.23, 10.14, 7.37], [3.54, 7.5, 7.16], [2.24, 9.51, 6.71], [4.95, 11.92, 6.78], [5.87, 6.39, 8.66], [3.5, 10.71, 8.54], [2.14, 6.4, 8.8], [5.12, 8.62, 8.71], [5.95, 9.7, 10.6], [3.54, 7.52, 10.64], [2.21, 9.68, 10.56], [5.05, 11.83, 10.59], [5.91, 6.45, 12.44], [3.53, 10.75, 12.44], [2.18, 6.45, 12.44], [5.08, 8.6, 12.44], [5.91, 9.68, 14.3], [3.53, 7.53, 14.3], [2.18, 9.68, 14.3], [5.08, 11.83, 14.3], [5.91, 6.45, 16.16], [3.53, 10.75, 16.16], [2.18, 6.45, 16.16], [5.08, 8.6, 16.16], [5.91, 9.68, 18.02], [3.53, 7.53, 18.02], [2.18, 9.68, 18.02], [5.08, 11.83, 18.02], [5.91, 6.45, 19.89], [3.53, 10.75, 19.89], [2.18, 6.45, 19.89], [5.08, 8.6, 19.89], [5.91, 9.68, 21.75], [3.53, 7.53, 21.75], [2.18, 9.68, 21.75], [5.08, 11.83, 21.75], [5.88, 6.41, 23.69], [3.53, 10.77, 23.59], [2.15, 6.39, 23.59], [5.06, 8.57, 23.57], [5.85, 9.61, 25.45], [3.54, 7.53, 25.38], [2.09, 9.56, 25.29], [5.15, 11.86, 25.26], [0.03, 6.97, 26.83], [2.39, 9.31, 27.78], [2.11, 6.75, 27.49], [4.83, 8.8, 27.32], [5.62, 7.14, 41.29], [1.14, 9.32, 40.53], [1.14, 4.97, 40.53], [5.62, 3.76, 40.03], [5.62, 10.53, 40.03], [1.14, 11.49, 39.09], [1.14, 2.8, 39.09], [1.14, 7.14, 39.0], [5.63, 9.29, 38.29], [5.62, 5.0, 38.29], [5.62, 0.69, 38.28], [1.14, 3.88, 37.45], [1.14, 10.42, 37.44], [5.62, 11.49, 36.61], [5.62, 2.81, 36.61], [5.62, 7.14, 36.59], [1.14, 9.28, 35.81], [1.14, 5.01, 35.81], [1.14, 0.69, 35.81], [5.62, 3.92, 34.97], [5.62, 10.37, 34.97], [1.14, 11.46, 34.13], [1.14, 2.84, 34.12], [1.14, 7.14, 34.12], [5.62, 9.24, 33.35], [5.62, 5.03, 33.33], [5.62, 0.7, 33.41], [1.14, 3.98, 32.46], [1.15, 10.32, 32.51], [2.64, 11.43, 31.6], [2.62, 2.85, 31.59], [2.64, 7.13, 31.67], [1.12, 9.23, 30.89], [1.16, 5.03, 30.78], [1.08, 0.69, 31.09], [5.62, 4.08, 29.94], [5.64, 10.25, 30.01], [1.16, 11.42, 29.42], [1.05, 2.85, 29.31], [5.63, 0.57, 28.81], [2.63, 7.14, 41.29], [4.13, 9.32, 40.53], [4.13, 4.97, 40.53], [2.63, 3.76, 40.03], [2.63, 10.53, 40.03], [4.13, 11.49, 39.09], [4.13, 2.8, 39.09], [4.13, 7.14, 39.0], [2.63, 9.29, 38.29], [2.63, 5.0, 38.29], [2.63, 0.69, 38.28], [4.13, 3.88, 37.45], [4.13, 10.42, 37.44], [2.63, 11.49, 36.61], [2.63, 2.81, 36.61], [2.63, 7.14, 36.59], [4.13, 9.28, 35.81], [4.13, 5.01, 35.81], [4.13, 0.69, 35.81], [2.63, 3.92, 34.97], [2.63, 10.37, 34.97], [4.13, 11.46, 34.13], [4.12, 2.84, 34.12], [4.13, 7.14, 34.12], [2.64, 9.26, 33.34], [2.63, 5.02, 33.32], [2.63, 0.69, 33.38], [4.12, 3.97, 32.47], [4.12, 10.31, 32.5], [5.62, 11.44, 31.71], [5.63, 2.85, 31.66], [5.63, 7.12, 31.65], [4.16, 9.22, 30.86], [4.11, 5.02, 30.81], [4.17, 0.67, 31.08], [2.63, 4.04, 29.77], [2.63, 10.12, 29.91], [4.13, 11.36, 29.33], [4.19, 2.8, 29.42], [2.61, 0.77, 28.97]], "relaxed_positions_A": [[0.23, 3.69, 7.37], [3.54, 1.04, 7.16], [2.24, 3.06, 6.71], [4.95, 5.47, 6.78], [5.87, 12.84, 8.66], [3.5, 4.26, 8.54], [2.14, 12.85, 8.8], [5.12, 2.17, 8.71], [5.95, 3.25, 10.6], [3.54, 1.07, 10.64], [2.21, 3.23, 10.56], [5.05, 5.38, 10.59], [5.91, 0.0, 12.44], [3.53, 4.3, 12.44], [2.18, 0.0, 12.44], [5.08, 2.15, 12.44], [5.91, 3.23, 14.3], [3.53, 1.08, 14.3], [2.18, 3.23, 14.3], [5.08, 5.38, 14.3], [5.91, 0.0, 16.16], [3.53, 4.3, 16.16], [2.18, 0.0, 16.16], [5.08, 2.15, 16.16], [5.91, 3.23, 18.02], [3.53, 1.08, 18.02], [2.18, 3.23, 18.02], [5.08, 5.38, 18.02], [5.91, 0.0, 19.89], [3.53, 4.3, 19.89], [2.18, 0.0, 19.89], [5.08, 2.15, 19.89], [5.91, 3.23, 21.75], [3.53, 1.08, 21.75], [2.18, 3.23, 21.75], [5.08, 5.38, 21.75], [0.05, 0.08, 23.52], [3.54, 4.3, 23.61], [2.28, 0.05, 23.7], [5.11, 2.17, 23.62], [0.05, 3.35, 25.31], [3.77, 1.03, 25.51], [2.27, 3.14, 25.52], [5.02, 5.38, 25.6], [5.84, 11.5, 27.33], [3.19, 4.43, 27.45], [2.58, 11.91, 27.45], [5.37, 2.46, 27.37], [0.23, 10.14, 7.37], [3.54, 7.5, 7.16], [2.24, 9.51, 6.71], [4.95, 11.92, 6.78], [5.87, 6.39, 8.66], [3.5, 10.71, 8.54], [2.14, 6.4, 8.8], [5.12, 8.62, 8.71], [5.95, 9.7, 10.6], [3.54, 7.52, 10.64], [2.21, 9.68, 10.56], [5.05, 11.83, 10.59], [5.91, 6.45, 12.44], [3.53, 10.75, 12.44], [2.18, 6.45, 12.44], [5.08, 8.6, 12.44], [5.91, 9.68, 14.3], [3.53, 7.53, 14.3], [2.18, 9.68, 14.3], [5.08, 11.83, 14.3], [5.91, 6.45, 16.16], [3.53, 10.75, 16.16], [2.18, 6.45, 16.16], [5.08, 8.6, 16.16], [5.91, 9.68, 18.02], [3.53, 7.53, 18.02], [2.18, 9.68, 18.02], [5.08, 11.83, 18.02], [5.91, 6.45, 19.89], [3.53, 10.75, 19.89], [2.18, 6.45, 19.89], [5.08, 8.6, 19.89], [5.91, 9.68, 21.75], [3.53, 7.53, 21.75], [2.18, 9.68, 21.75], [5.08, 11.83, 21.75], [5.89, 6.4, 23.68], [3.54, 10.75, 23.61], [2.16, 6.39, 23.58], [5.08, 8.57, 23.58], [5.86, 9.62, 25.49], [3.56, 7.5, 25.4], [2.1, 9.54, 25.3], [5.15, 11.86, 25.26], [0.04, 6.9, 26.92], [2.41, 9.28, 27.8], [2.15, 6.73, 27.5], [4.87, 8.75, 27.33], [5.6, 7.14, 41.31], [1.12, 9.32, 40.55], [1.12, 4.97, 40.55], [5.6, 3.76, 40.05], [5.6, 10.53, 40.05], [1.11, 11.49, 39.11], [1.11, 2.8, 39.11], [1.11, 7.15, 39.02], [5.6, 9.3, 38.31], [5.6, 5.0, 38.31], [5.6, 0.7, 38.3], [1.11, 3.88, 37.47], [1.11, 10.42, 37.46], [5.6, 11.49, 36.63], [5.6, 2.81, 36.63], [5.6, 7.15, 36.61], [1.11, 9.28, 35.83], [1.11, 5.01, 35.83], [1.11, 0.7, 35.83], [5.6, 3.92, 34.99], [5.6, 10.37, 34.99], [1.11, 11.48, 34.14], [1.11, 2.82, 34.13], [1.12, 7.14, 34.13], [5.6, 9.25, 33.37], [5.6, 5.03, 33.35], [5.6, 0.7, 33.44], [1.11, 3.97, 32.5], [1.12, 10.33, 32.53], [2.6, 11.43, 31.64], [2.6, 2.85, 31.67], [2.61, 7.14, 31.62], [1.09, 9.26, 30.89], [1.13, 5.01, 30.81], [1.07, 0.7, 31.09], [5.6, 4.08, 29.96], [5.62, 10.28, 30.02], [1.15, 11.44, 29.43], [1.03, 2.86, 29.33], [5.6, 0.6, 28.76], [2.61, 7.14, 41.31], [4.11, 9.32, 40.55], [4.11, 4.97, 40.55], [2.61, 3.76, 40.05], [2.61, 10.53, 40.05], [4.11, 11.49, 39.11], [4.1, 2.8, 39.11], [4.1, 7.15, 39.02], [2.61, 9.3, 38.31], [2.61, 5.0, 38.31], [2.61, 0.7, 38.3], [4.1, 3.88, 37.47], [4.1, 10.42, 37.46], [2.61, 11.49, 36.63], [2.61, 2.81, 36.63], [2.61, 7.15, 36.61], [4.1, 9.28, 35.83], [4.1, 5.01, 35.83], [4.1, 0.7, 35.83], [2.61, 3.92, 34.99], [2.61, 10.37, 34.99], [4.1, 11.47, 34.14], [4.1, 2.82, 34.13], [4.1, 7.14, 34.13], [2.61, 9.26, 33.36], [2.61, 5.03, 33.34], [2.61, 0.69, 33.4], [4.1, 3.97, 32.5], [4.1, 10.33, 32.52], [5.58, 11.45, 31.74], [5.6, 2.85, 31.7], [5.6, 7.13, 31.62], [4.14, 9.26, 30.87], [4.09, 5.01, 30.83], [4.13, 0.68, 31.08], [2.59, 4.03, 29.82], [2.62, 10.14, 29.92], [4.12, 11.39, 29.34], [4.16, 2.81, 29.43], [2.59, 0.79, 28.89]], "largest_force_eV_per_A": 0.039}, "notes_on_the_results": {"warnings": ["The joined cell has rearranged, moving an atom of Sc in CuScS₂ by 1.9 Å, and another search could end elsewhere.", "The crystals have begun to react or mix, and the values include that. These atoms have lost at least half of their shortest bonds to their own crystal, and are bonded to the other: 1 S of CuScS₂ (from Cu to Al)."]}, "run_times": ["structure search with the learned potential PET-MAD and D3 (176 atoms): 300 s on 16 vCPUs (AMD EPYC).", "r²SCAN+rVV10 potentials and edges of a bulk crystal in our DFT code (4 atoms): 6 s on 16 vCPUs (AMD EPYC).", "HSE06 band edges of a bulk crystal in our DFT code (4 atoms): 11 s on 16 vCPUs (Intel Xeon).", "r²SCAN+rVV10 relaxation of a slab in our DFT code, 3 runs (80 to 176 atoms): 156 to 1,545 s each on 16 vCPUs (Intel Xeon).", "r²SCAN+rVV10 single point of a slab in our DFT code (176 atoms): 420 s on 60 vCPUs (Intel Xeon).", "r²SCAN+rVV10 single point of a slab in our DFT code, 2 runs (80 to 96 atoms): 195 to 206 s each on 16 vCPUs (Intel Xeon)."]}